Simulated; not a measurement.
{"film": "amorphous In–Ga oxide (In:Ga = 1:5)", "defect": "one added F", "series": "Added F atoms in amorphous In–Ga oxide (In:Ga = 1:5), from site to site", "method": "Plane-wave PAW DFT in our DFT code, at the one k-point (¼, ¼, ¼) and at the film's own fixed lattice. r²SCAN found the structures, with the middle of a smooth cutoff at 330 eV in the searches and then at 540 eV. HSE06, DD-PBE0 and HISS are single points at those structures, at 510 eV. DD-PBE0 has 1/ε∞ = 0.298 of exact exchange, by the film's calculated ε∞, and HISS is a double range-separated hybrid. An even number of electrons was relaxed without spin, and then tested for a lower magnetic state in r²SCAN, but not in the hybrids. \"HSE06, relaxed\" is no single point, but has each structure converged again in HSE06. At each charge DFT relaxed starting structures about the site. Where a first round of those gave a form of the wanted sort, with an even number of electrons, a learned potential proposed more. The lowest form of that sort was taken, which needn't be the lowest in the cell. Where hops were searched, it then settled, step by step, into any lower minimum that it reaches with its charge kept, either over less than 0.2 eV or, if that minimum is no hop away, by a way no higher than its lowest hop. The film wasn't annealed about it. Only the ion F⁻ was searched, between the film's atoms or in the place of an O that it pushes out. The first starts lay within about 3.5 Å of the chosen O, and were followed wherever they relaxed to. A hop moves the defect by over 1.5 Å, or changes which anions are bonded to each other. It keeps its charge all the way, and in r²SCAN has a barrier back of at least 0.15 eV. Ways on which the charge leaves for a band weren't aimed at, and don't count. A move of under 2.5 Å counts only if the ion both loses a metal and gains one. Changing places with an O was hardly searched. A hop may only cross the void that it's in, and leaving that can take several times as much, so the lowest doesn't show how mobile it is. A hop's barrier is r²SCAN's highest saddle over the start, with no zero-point energy or correction for images. Where it has several, those within 0.1 eV of that one were tested too, and some lower ones, as where its prefactor is large. Its rate adds the waiting time over any of them that lengthens the wait by a quarter or more in some method. An untested one may still be the slowest. A rate is along that one way, and counts no time in any minimum but the start. A hop's end may fall further. A single hop may be undone, so these aren't the activation energies of diffusion. Climbing-image nudged elastic bands (NEBs) ran towards the likeliest neighbouring minima. A saddle was sought at each hump, and any that converged was relaxed down both sides, until saddles, or NEBs with no hump, joined the two ends, or a few rounds had run. The lowest hops found are given, with each sort of end in turn. Rates are from harmonic transition-state theory with quantum modes and no thermal expansion, times Skodje and Truhlar's tunnelling factor for a parabolic barrier. A prefactor is one saddle's rate divided by exp(−barrier/kT), so it includes the zero-point energy, which the barrier leaves out. Every method's rate has r²SCAN's prefactor, in which any other mode within 15 cm⁻¹ of zero counts as 15. The modes are the whole cell's, at the lower cutoff. Structures and charges are r²SCAN's. A way that was still unjoined after a few rounds of NEBs was dropped, unless those put it under every joined hop, in which case more were run. In, Ga and Zn count as bonded to O, F or N within 2.65, 2.35 and 2.5 Å, and to Cl within 0.35 more. Two anions are bonded within 2.1 Å, or 2.3 with Cl. A metal's count of O leaves out an added O₂. Its bond to O is broken or made if it passes that length by 0.15 Å on both sides.", "film's_making": "The film is modelled by 8 cubic, periodic and stoichiometric cells of 180 atoms, with no surface and no hydrogen of their own. A learned potential cooled each from a melt, at 10 K/ps from 1,900 to 700 K, at no pressure. r²SCAN relaxed the cells to zero pressure, though a cube keeps a shear stress of about 1 GPa, and aged them: it put a vacancy (neutral, and +2) or a proton at each O, or a hydride beside each metal atom, relaxed, undid that and relaxed again, and kept any form that was over 0.04 eV lower with no O–O or metal–metal bond. A wider search can still find lower ones. A sputtered or ALD film isn't made so, and its structure may differ.", "known_errors": "At 14 sites of seven such defects in two compositions, r²SCAN's search was repeated with about twice the starts and paths. Two, of F and Cl in an O's place, found lower starts and hadn't ended. Of the others' 14 lowest barriers, eight stayed within 0.05 eV, and six fell, by 3 to 23%, so a lower hop is often missed. Converged again in cells four times as large, in r²SCAN at the lower cutoff, 13 barriers moved by 0.06 eV (root mean square; 4% of their mean), and one of them by about 20%. Another, which moves 26 atoms, didn't converge there. At the same structures, 94 r²SCAN barriers, none of them O₂'s, differed in VASP by 0.05 eV (root mean square; 4% of their mean), and the oxide ion's by 9%. Against the RPA at the same structures, 131 barriers of F, Cl, N₂ and the oxide ion differed by 8% in r²SCAN, 4% in HSE06, 5% in DD-PBE0 and 14% in HISS (root mean squares, over their mean of 1.3 eV). These defects' prefactors weren't tested, and nor was the harmonic approximation.", "lab_check": "We know of no measured barrier or rate that is surely this defect's, so these values are unchecked.", "cell": {"atoms": "In12 Ga60 O108", "side_Å": 13.13, "film's_density_g/cm³": 5.5}, "site": "cell 6, site 101, an O that was chosen at random, apart from its cell's others", "charges": [{"charge": "−1", "start": {"it_is": "a fluoride ion", "its_anions": [{"atom": "F", "its_metals_(and_how_many_O_each_has)": "Ga at 1.96 Å (4 O), In at 2.22 Å (5 O)", "Bader_charge_e": -0.79}]}, "search": "21 relaxations at neighbouring places, 25 NEBs and 21 saddles, some of which may be the same", "hops": [{"hop": "F moves to another place", "its_move_Å": 3.11, "its_metals": {"kept": "In", "lost": "Ga", "gained": "InGa"}, "saddles_on_the_way": 1, "film's_change": {"furthest_move": "F by 3.11 Å", "move_over_0.5_Å": "1 F, 1 In and 1 O", "bonds_broken": "3 In–O and 1 Ga–O", "bonds_made": "2 In–O and 1 Ga–O"}, "saddle": {"its_unstable_mode_moves_most": "F", "its_anions": [{"atom": "F", "its_metals_(and_how_many_O_each_has)": "In at 2.10 Å (5 O), In at 2.16 Å (5 O)", "Bader_charge_e": -0.79}], "atoms_within_3.5_Å_of_the_moving_F_xyz": "F 0.00 0.00 0.00; In 0.12 2.05 0.42; In -1.43 -1.57 0.41; O 0.05 -2.02 -1.17; O -1.44 0.89 1.84; O 2.04 1.68 -0.16; Ga -0.32 -0.96 -2.66; O -0.35 2.41 -1.67; Ga 3.06 0.15 -0.09; O -3.12 -0.32 0.29; O 1.04 1.87 2.35; Ga 1.80 -2.55 -0.84; O 2.74 -1.09 -1.44; Ga -2.81 1.53 0.77; O -2.02 -0.44 -2.64; Ga -0.33 1.02 3.21", "imaginary_wavenumber_cm⁻¹": 86}, "end": {"it_is": "a fluoride ion", "its_anions": [{"atom": "F", "its_metals_(and_how_many_O_each_has)": "Ga at 2.05 Å (4 O), In at 2.14 Å (5 O), In at 2.54 Å (6 O)", "Bader_charge_e": -0.81}]}, "end_over_the_start_eV": {"r²SCAN": 0.26, "HSE06": 0.29, "DD-PBE0": 0.29, "HISS": 0.31, "HSE06, relaxed": 0.29}, "barrier_eV": {"r²SCAN": 0.65, "HSE06": 0.65, "DD-PBE0": 0.64, "HISS": 0.64, "HSE06, relaxed": 0.65}, "barrier's_range_across_methods": {"eV": 0.01, "percent_of_their_mean": 2}, "zero-point_change_eV": 0.03, "rates": {"100 °C": {"prefactor_THz": 0.34, "log10_of_the_rate_per_second": {"r²SCAN": 2.8, "HSE06": 2.7, "DD-PBE0": 2.9, "HISS": 2.9, "HSE06, relaxed": 2.8}, "range_in_decades": 0.2}, "250 °C": {"prefactor_THz": 0.39, "log10_of_the_rate_per_second": {"r²SCAN": 5.3, "HSE06": 5.3, "DD-PBE0": 5.5, "HISS": 5.4, "HSE06, relaxed": 5.3}, "range_in_decades": 0.1}, "400 °C": {"prefactor_THz": 0.42, "log10_of_the_rate_per_second": {"r²SCAN": 6.8, "HSE06": 6.8, "DD-PBE0": 6.9, "HISS": 6.8, "HSE06, relaxed": 6.8}, "range_in_decades": 0.1}}}, {"hop": "F moves to another place", "its_move_Å": 2.49, "its_metals": {"kept": "none", "lost": "InGa", "gained": "Ga2"}, "saddles_on_the_way": 1, "film's_change": {"furthest_move": "F by 2.49 Å", "move_over_0.5_Å": "1 F, 11 O, 2 In and 1 Ga", "bonds_broken": "3 In–O and 3 Ga–O", "bonds_made": "4 In–O and 2 Ga–O"}, "saddle": {"its_unstable_mode_moves_most": "F", "its_anions": [{"atom": "F", "its_metals_(and_how_many_O_each_has)": "Ga at 1.93 Å (4 O)", "Bader_charge_e": -0.81}], "atoms_within_3.5_Å_of_the_moving_F_xyz": "F 0.00 0.00 0.00; Ga -1.57 0.87 0.71; O 2.27 -0.66 -0.63; Ga 1.48 0.21 -2.01; Ga 2.25 -0.17 1.14; O -1.53 -0.59 1.94; O -0.70 2.45 0.18; O -2.70 0.59 -0.70; O 0.55 1.79 -2.15; O 1.26 -1.11 2.47; O 2.29 1.68 1.18; Ga 1.00 2.88 0.58; Ga -0.25 -0.27 3.20; O 1.02 -3.02 -1.14; O -1.43 -1.36 -2.88", "imaginary_wavenumber_cm⁻¹": 103}, "end": {"it_is": "a fluoride ion", "its_anions": [{"atom": "F", "its_metals_(and_how_many_O_each_has)": "Ga at 2.01 Å (4 O), Ga at 2.02 Å (4 O)", "Bader_charge_e": -0.82}]}, "end_over_the_start_eV": {"r²SCAN": 0.18, "HSE06": 0.2, "DD-PBE0": 0.2, "HISS": 0.24, "HSE06, relaxed": 0.2}, "barrier_eV": {"r²SCAN": 0.81, "HSE06": 0.83, "DD-PBE0": 0.85, "HISS": 0.87, "HSE06, relaxed": 0.83}, "barrier's_range_across_methods": {"eV": 0.06, "percent_of_their_mean": 7}, "zero-point_change_eV": -0.03, "rates": {"100 °C": {"prefactor_THz": 34.0, "log10_of_the_rate_per_second": {"r²SCAN": 2.6, "HSE06": 2.3, "DD-PBE0": 2.1, "HISS": 1.8, "HSE06, relaxed": 2.3}, "range_in_decades": 0.8}, "250 °C": {"prefactor_THz": 32.0, "log10_of_the_rate_per_second": {"r²SCAN": 5.7, "HSE06": 5.5, "DD-PBE0": 5.3, "HISS": 5.1, "HSE06, relaxed": 5.5}, "range_in_decades": 0.6}, "400 °C": {"prefactor_THz": 31.0, "log10_of_the_rate_per_second": {"r²SCAN": 7.4, "HSE06": 7.3, "DD-PBE0": 7.1, "HISS": 7.0, "HSE06, relaxed": 7.3}, "range_in_decades": 0.5}}, "notes": ["Much of the cell rearranges on the way, so its barrier and prefactor may depend strongly on the cell's size."]}], "barriers_of_the_other_hops_that_were_found,_in_r²SCAN_at_the_lower_cutoff_eV": [1.6, 1.68, 1.72, 2.01]}], "note_on_the_runs": "A run of rough relaxations has up to four, with the time of all and the steps of the longest.", "run_times": ["rough r²SCAN relaxations of a search, in our DFT code, 6 runs (181 atoms): 171 to 788 s each on 4 vCPUs (AMD EPYC, AMD EPYC 9755).", "rough r²SCAN bands, with their saddles and descents, in our DFT code, 25 runs (181 atoms): 199 to 4,069 s each on 4 vCPUs (AMD EPYC, AMD EPYC 9755, Intel Xeon).", "r²SCAN saddle search and single point, in our DFT code, 2 runs (181 atoms): 302 to 411 s each on 8 vCPUs (AMD EPYC 9755, Intel Xeon 6975P-C).", "single points in HSE06, DD-PBE0, HISS, with the search for lower states, in our DFT code, 4 runs (181 atoms): 39 to 57 s each on one H100.", "HSE06 saddle search and single point, in our DFT code, 2 runs (181 atoms): 26 to 30 s each on one H100.", "r²SCAN relaxation and single point, in our DFT code, 2 runs (181 atoms): 279 to 298 s each on 8 vCPUs (AMD EPYC 9755).", "HSE06 relaxation and single point, in our DFT code, 2 runs (181 atoms): 23 to 34 s each on one H100.", "the whole cell's rough r²SCAN force constants, by finite differences, in our DFT code, 3 runs (181 atoms): 239 to 253 s each on one H100."]}